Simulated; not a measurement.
{"material": "R3m MoS₂(0001) on Cmce BaSiN₂(010)", "family": "junctions of semiconductors and insulators", "design": {"substrate": "BaSiN2", "film": "MoS2 R3m", "fit": 1}, "method": "One abrupt interface between two stoichiometric slabs in vacuum, at 0 K, with the film strained to the substrate. Indices are on the axes of each space group's standard setting. Each crystal was relaxed beforehand in r²SCAN+rVV10 in VASP. The learned potential PET-MAD ranked its faces and endings, and with D3 chose the arrangement, and but for magnetic metals and some other magnets set the film's thinning and inner displacements and each slab's far face, which DFT holds as they are. r²SCAN+rVV10 in our DFT code (PAW, 480 eV, dipole correction) relaxed up to 6 Å on each side of the interface, and the same atoms of each slab alone, for up to three pairs of endings. The values are those of the pair with the highest work of separation less the cost of its two cuts, which is the potential's less what the bare slabs gain in DFT. Band edges are those of the unstrained bulk crystals in HSE06, plus any spin–orbit shift from r²SCAN in VASP, lined up by the atoms' potentials in each slab's middle, and followed to the interface along any field there.", "check_against_measurements": {"summary": "The valence offsets were compared with published measurements on 103 pairs, whatever face was measured, and the conduction offsets on 40, many of them derived from measured gaps. They were 0.91 and 0.93 eV off (root mean square). Half of the valence offsets were within 0.38 eV, but 19 missed by over 1 eV, and the worst by 3.9 eV. Sorted afterwards, those with a face that is said to be made neutral by a partly filled plane, or with a warning of a field, did no better than predicting no change, and those with a gap of over 6 eV were about 1.2 eV off. The work and the dipole are unchecked. About a fifth of the library was added after this comparison: most of its magnets, ordered alloys and semimetals, every crystal of over 24 atoms, and those with Pr, Nd or a noble gas.", "properties": {"valence offset": {"bar": "missed, with a mean error in a change of 0.92 eV, against a bar of 0.35 and 1.76 for predicting no change", "least_change_taken_as_resolved": "0.95 eV"}, "conduction offset": {"bar": "missed, with a mean error in a change of 0.70 eV, against a bar of 0.35 and 1.42 for predicting no change", "least_change_taken_as_resolved": "0.95 eV"}}}, "known_limit": "Our DFT code often warns that a k-mesh, which is shifted off Γ, lacks the crystal's symmetry. For 107 bulk crystals with that warning, the HSE06 gaps were within 0.1 eV of VASP's. Its effect on the slabs is untested.", "warnings": ["Nothing tests how far the two crystals would react in time, or whether this interface could be grown. Other faces, endings or oxygen contents can give very different values."], "caution": "Some of these results are doubtful; see the notes after them.", "substrate": {"formula": "BaSiN2", "space_group": "Cmce", "lattice_lengths_A": [5.599, 11.371, 7.574], "face": "(010)", "cells_in_the_ending": 1, "outer_planes_before_relaxing": "Ba₂, N₄ at 0.7 Å, Si₂ at 1.3 Å, Si₂ at 2.4 Å", "on_the_relaxed_bare_face": "each element's outermost atom lies at a depth of 0.0 Å for Ba, 0.6 Å for N and 1.2 Å for Si", "hse06_gap_eV": 4.14, "r2scan_rvv10_gap_without_spin_orbit_coupling_eV": 3.4, "spin_orbit_coupling_included": true, "bare_ionisation_energy_eV": 2.33, "bare_electron_affinity_eV": -1.81}, "film": {"formula": "MoS2", "space_group": "R3m", "lattice_lengths_A": [3.178, 3.178, 18.608], "face": "(0001)", "cells_in_the_ending": 1, "outer_planes_before_relaxing": "S, Mo at 1.6 Å", "on_the_relaxed_bare_face": "each element's outermost atom lies at a depth of 0.0 Å for S and 1.6 Å for Mo", "note": "The lattice lengths are the unstrained crystal's, and the bare levels the strained film's.", "hse06_gap_eV": 1.41, "r2scan_rvv10_gap_without_spin_orbit_coupling_eV": 1.02, "spin_orbit_coupling_included": true, "bare_ionisation_energy_eV": 5.65, "bare_electron_affinity_eV": 4.24}, "fit": "10 cells of MoS₂(0001) on 2 of BaSiN₂(010), with [10-10] along [100], in 84.8 Å² and 248 atoms; the film is strained by +1.7% and −4.7% in the plane and +1.3% along its normal", "values": {"valence_offset_eV": -0.56, "conduction_offset_eV": -3.29, "work_of_separation_J_per_m2": 0.56, "shortest_distance_across_A": 3.36, "interface_dipole_eV": 2.76, "alignment": "staggered (type II), with the lower conduction edge in MoS₂ and the higher valence edge in BaSiN₂"}, "standard_errors": {}, "definitions": {"valence_offset_eV": "The film's valence edge less the substrate's.", "conduction_offset_eV": "The film's conduction edge less the substrate's.", "work_of_separation_J_per_m2": "The energy to part the interface into two relaxed slabs, with the film still strained.", "shortest_distance_across_A": "The shortest distance between an atom of the substrate and one of the film.", "interface_dipole_eV": "How far joining raises the film's levels against the substrate's, from where a common vacuum level puts them."}, "search": ["the learned potential PET-MAD, with D3's dispersion, relaxed 32 placings, and has a work of separation of 0.79 J/m² for this one", "BaSiN₂ ends, before relaxing and in one cell of its face, in Ba₂, N₄ at 0.7 Å, Si₂ at 1.3 Å, Si₂ at 2.4 Å", "MoS₂ ends, before relaxing and in one cell of its face, in S, Mo at 1.6 Å"], "other_endings": [], "bonding": "shortest distance across 3.36 Å (S–Ba, the film's atom first); contacts within 1.17 times their covalent radii and 0.7 Å of both atoms' shortest: S–Ba 14.1 per nm² at 3.36–3.67 Å", "structure": {"cell_A": [[5.599, 0.0, 0.0], [0.0, 15.148, 0.0], [0.0, 0.0, 60.48]], "symbols": "Ba Ba N N N N Si Si Si Si N N N N Ba Ba Ba Ba N N N N Si Si Si Si N N N N Ba Ba Ba Ba N N N N Si Si Si Si N N N N Ba Ba Ba Ba N N N N Si Si Si Si N N N N Ba Ba Ba Ba N N N N Si Si Si Si N N N N Ba Ba Ba Ba N N N N Si Si Si Si N N N N Ba Ba Ba Ba N N N N Si Si Si Si N N N N Ba Ba Ba Ba N N N N Si Si Si Si N N N N Ba Ba S Mo S S Mo S S Mo S S Mo S S Mo S S Mo S S Mo S S Mo S S Mo S S Mo S S Mo S S Mo S S Mo S S Mo S S Mo S S Mo S S Mo S S Mo S S Mo S S Mo S S Mo S S Mo S S Mo S S Mo S S Mo S S Mo S S Mo S S Mo S S Mo S S Mo S S Mo S S Mo S S Mo S S Mo S S Mo S S Mo S S Mo S S Mo S S Mo S S Mo S", "substrate_atoms": 128, "positions_from_the_learned_potential_A": [[2.8, 0.37, 7.4], [0.0, 3.43, 7.39], [2.8, 3.13, 8.11], [5.6, 0.67, 8.11], [1.4, 5.69, 8.19], [4.2, 5.69, 8.19], [2.8, 4.82, 8.67], [0.0, 6.56, 8.67], [2.8, 2.72, 9.84], [0.0, 1.09, 9.83], [4.2, 1.9, 10.4], [1.4, 1.9, 10.4], [2.8, 4.39, 10.41], [0.0, 6.99, 10.4], [2.8, 7.06, 11.13], [0.0, 4.32, 11.13], [0.0, 0.49, 13.08], [2.8, 3.3, 13.08], [0.0, 3.18, 13.79], [2.8, 0.61, 13.79], [4.2, 5.68, 13.84], [1.4, 5.68, 13.84], [0.0, 4.85, 14.39], [2.8, 6.51, 14.39], [5.6, 2.72, 15.51], [2.8, 1.06, 15.51], [1.4, 1.89, 16.05], [4.2, 1.89, 16.05], [0.0, 4.4, 16.1], [2.8, 6.96, 16.1], [5.6, 7.08, 16.82], [2.8, 4.28, 16.82], [2.8, 0.49, 18.76], [0.0, 3.3, 18.76], [2.8, 3.18, 19.48], [0.0, 0.61, 19.48], [1.4, 5.68, 19.53], [4.2, 5.68, 19.53], [2.8, 4.85, 20.07], [0.0, 6.51, 20.07], [2.8, 2.72, 21.19], [5.6, 1.06, 21.19], [4.2, 1.89, 21.74], [1.4, 1.89, 21.74], [2.8, 4.4, 21.79], [0.0, 6.96, 21.79], [2.8, 7.08, 22.5], [5.6, 4.28, 22.5], [0.0, 0.52, 24.5], [2.8, 3.25, 24.49], [0.0, 3.2, 25.14], [2.8, 0.57, 25.14], [4.2, 5.67, 25.12], [1.4, 5.67, 25.12], [0.0, 4.87, 25.72], [2.8, 6.47, 25.72], [0.01, 2.76, 26.89], [2.81, 1.0, 26.88], [1.41, 1.89, 27.32], [4.21, 1.87, 27.32], [5.59, 4.45, 27.44], [2.8, 6.89, 27.43], [5.56, 7.2, 28.33], [2.82, 4.14, 28.31], [2.8, 7.94, 7.4], [0.0, 11.01, 7.39], [2.8, 10.71, 8.11], [5.6, 8.24, 8.11], [1.4, 13.26, 8.19], [4.2, 13.26, 8.19], [2.8, 12.39, 8.67], [0.0, 14.13, 8.67], [2.8, 10.29, 9.84], [0.0, 8.66, 9.83], [4.2, 9.47, 10.4], [1.4, 9.48, 10.4], [2.8, 11.97, 10.41], [0.0, 14.56, 10.4], [2.8, 14.63, 11.13], [0.0, 11.89, 11.13], [0.0, 8.07, 13.08], [2.8, 10.87, 13.08], [0.0, 10.75, 13.79], [2.8, 8.19, 13.79], [4.2, 13.25, 13.84], [1.4, 13.25, 13.84], [0.0, 12.42, 14.39], [2.8, 14.09, 14.39], [5.6, 10.3, 15.51], [2.8, 8.64, 15.51], [1.4, 9.47, 16.05], [4.2, 9.47, 16.05], [0.0, 11.97, 16.1], [2.8, 14.54, 16.1], [5.6, 14.66, 16.82], [2.8, 11.85, 16.82], [2.8, 8.07, 18.76], [0.0, 10.87, 18.76], [2.8, 10.75, 19.48], [0.0, 8.19, 19.48], [1.4, 13.25, 19.53], [4.2, 13.25, 19.53], [2.8, 12.42, 20.07], [0.0, 14.09, 20.07], [2.8, 10.3, 21.19], [5.6, 8.64, 21.19], [4.2, 9.47, 21.74], [1.4, 9.47, 21.74], [2.8, 11.97, 21.79], [0.0, 14.54, 21.79], [2.8, 14.66, 22.5], [5.6, 11.85, 22.5], [5.6, 8.09, 24.5], [2.8, 10.82, 24.49], [5.59, 10.77, 25.14], [2.79, 8.15, 25.14], [4.2, 13.25, 25.13], [1.4, 13.24, 25.12], [0.0, 12.45, 25.72], [2.8, 14.04, 25.72], [5.59, 10.34, 26.89], [2.79, 8.58, 26.89], [1.38, 9.44, 27.33], [4.18, 9.47, 27.32], [0.0, 12.02, 27.44], [2.8, 14.47, 27.43], [0.02, 14.77, 28.31], [2.77, 11.71, 28.33], [1.49, 10.27, 53.09], [3.34, 10.26, 51.52], [1.49, 10.27, 49.95], [0.5, 8.75, 46.91], [2.35, 8.75, 45.34], [0.5, 8.75, 43.78], [2.37, 8.75, 40.63], [1.42, 10.26, 39.06], [2.37, 8.75, 37.49], [1.41, 10.26, 34.45], [3.26, 10.25, 32.88], [1.41, 10.26, 31.32], [1.49, 13.3, 53.09], [3.34, 13.29, 51.52], [1.49, 13.3, 49.95], [0.5, 11.78, 46.91], [2.35, 11.78, 45.34], [0.5, 11.78, 43.78], [2.37, 11.78, 40.63], [1.42, 13.29, 39.06], [2.37, 11.78, 37.49], [1.41, 13.29, 34.46], [3.26, 13.28, 32.89], [1.41, 13.29, 31.31], [4.29, 11.78, 53.09], [0.54, 11.78, 51.52], [4.29, 11.78, 49.95], [3.3, 10.26, 46.91], [5.15, 10.26, 45.34], [3.3, 10.26, 43.78], [5.17, 10.26, 40.63], [4.22, 11.78, 39.06], [5.17, 10.26, 37.49], [4.21, 11.77, 34.45], [0.47, 11.77, 32.88], [4.23, 11.77, 31.33], [1.49, 1.18, 53.09], [3.34, 1.18, 51.52], [1.49, 1.18, 49.95], [0.5, 14.81, 46.91], [2.35, 14.81, 45.34], [0.5, 14.81, 43.78], [2.37, 14.81, 40.63], [1.42, 1.18, 39.06], [2.37, 14.81, 37.49], [1.4, 1.17, 34.45], [3.25, 1.17, 32.88], [1.41, 1.17, 31.32], [4.29, 14.81, 53.09], [0.54, 14.81, 51.52], [4.29, 14.81, 49.95], [3.3, 13.29, 46.91], [5.15, 13.29, 45.34], [3.3, 13.29, 43.78], [5.17, 13.29, 40.63], [4.22, 14.81, 39.06], [5.17, 13.29, 37.49], [4.2, 14.8, 34.45], [0.46, 14.8, 32.89], [4.2, 14.8, 31.33], [1.49, 4.21, 53.09], [3.34, 4.21, 51.52], [1.49, 4.21, 49.95], [0.5, 2.69, 46.91], [2.35, 2.69, 45.34], [0.5, 2.69, 43.78], [2.37, 2.69, 40.63], [1.42, 4.2, 39.06], [2.37, 2.69, 37.49], [1.4, 4.2, 34.45], [3.26, 4.2, 32.89], [1.4, 4.2, 31.33], [4.29, 2.69, 53.09], [0.54, 2.69, 51.52], [4.29, 2.69, 49.95], [3.3, 1.18, 46.91], [5.15, 1.18, 45.34], [3.3, 1.18, 43.78], [5.17, 1.18, 40.63], [4.22, 2.69, 39.06], [5.17, 1.18, 37.49], [4.2, 2.68, 34.45], [0.45, 2.68, 32.88], [4.21, 2.68, 31.32], [1.49, 7.24, 53.09], [3.34, 7.24, 51.52], [1.49, 7.24, 49.95], [0.5, 5.72, 46.91], [2.35, 5.72, 45.34], [0.5, 5.72, 43.78], [2.37, 5.72, 40.63], [1.42, 7.23, 39.06], [2.37, 5.72, 37.49], [1.41, 7.23, 34.45], [3.27, 7.23, 32.88], [1.43, 7.23, 31.33], [4.29, 5.72, 53.09], [0.54, 5.72, 51.52], [4.29, 5.72, 49.95], [3.3, 4.2, 46.91], [5.15, 4.2, 45.34], [3.3, 4.21, 43.78], [5.17, 4.2, 40.63], [4.22, 5.72, 39.06], [5.17, 4.21, 37.49], [4.21, 5.72, 34.46], [0.46, 5.71, 32.89], [4.21, 5.71, 31.31], [4.29, 8.75, 53.09], [0.54, 8.75, 51.52], [4.29, 8.75, 49.95], [3.3, 7.23, 46.91], [5.15, 7.23, 45.34], [3.3, 7.24, 43.78], [5.17, 7.23, 40.63], [4.22, 8.75, 39.06], [5.17, 7.24, 37.49], [4.21, 8.74, 34.45], [0.46, 8.74, 32.88], [4.21, 8.74, 31.32]], "relaxed_positions_A": [[2.8, 0.37, 7.4], [0.0, 3.43, 7.39], [2.8, 3.13, 8.11], [5.6, 0.67, 8.11], [1.4, 5.69, 8.19], [4.2, 5.69, 8.19], [2.8, 4.82, 8.67], [0.0, 6.56, 8.67], [2.8, 2.72, 9.84], [0.0, 1.09, 9.83], [4.2, 1.9, 10.4], [1.4, 1.9, 10.4], [2.8, 4.39, 10.41], [0.0, 6.99, 10.4], [2.8, 7.06, 11.13], [0.0, 4.32, 11.13], [0.0, 0.49, 13.08], [2.8, 3.3, 13.08], [0.0, 3.18, 13.79], [2.8, 0.61, 13.79], [4.2, 5.68, 13.84], [1.4, 5.68, 13.84], [0.0, 4.85, 14.39], [2.8, 6.51, 14.39], [5.6, 2.72, 15.51], [2.8, 1.06, 15.51], [1.4, 1.89, 16.05], [4.2, 1.89, 16.05], [0.0, 4.4, 16.1], [2.8, 6.96, 16.1], [5.6, 7.08, 16.82], [2.8, 4.28, 16.82], [2.8, 0.49, 18.76], [0.0, 3.3, 18.76], [2.8, 3.18, 19.48], [0.0, 0.61, 19.48], [1.4, 5.68, 19.53], [4.2, 5.68, 19.53], [2.8, 4.85, 20.07], [0.0, 6.51, 20.07], [2.8, 2.72, 21.19], [5.6, 1.06, 21.19], [4.2, 1.89, 21.74], [1.4, 1.89, 21.74], [2.8, 4.4, 21.79], [0.0, 6.96, 21.79], [2.8, 7.08, 22.5], [5.6, 4.28, 22.5], [0.0, 0.52, 24.47], [2.8, 3.26, 24.47], [0.01, 3.2, 25.15], [2.81, 0.57, 25.15], [4.2, 5.67, 25.17], [1.4, 5.68, 25.15], [0.01, 4.87, 25.74], [2.8, 6.48, 25.74], [0.02, 2.77, 26.89], [2.82, 1.01, 26.89], [1.43, 1.9, 27.32], [4.23, 1.88, 27.32], [5.61, 4.44, 27.45], [2.79, 6.91, 27.45], [5.58, 7.2, 28.24], [2.84, 4.15, 28.25], [2.8, 7.94, 7.4], [0.0, 11.01, 7.39], [2.8, 10.71, 8.11], [5.6, 8.24, 8.11], [1.4, 13.26, 8.19], [4.2, 13.26, 8.19], [2.8, 12.39, 8.67], [0.0, 14.13, 8.67], [2.8, 10.29, 9.84], [0.0, 8.66, 9.83], [4.2, 9.47, 10.4], [1.4, 9.48, 10.4], [2.8, 11.97, 10.41], [0.0, 14.56, 10.4], [2.8, 14.63, 11.13], [0.0, 11.89, 11.13], [0.0, 8.07, 13.08], [2.8, 10.87, 13.08], [0.0, 10.75, 13.79], [2.8, 8.19, 13.79], [4.2, 13.25, 13.84], [1.4, 13.25, 13.84], [0.0, 12.42, 14.39], [2.8, 14.09, 14.39], [5.6, 10.3, 15.51], [2.8, 8.64, 15.51], [1.4, 9.47, 16.05], [4.2, 9.47, 16.05], [0.0, 11.97, 16.1], [2.8, 14.54, 16.1], [5.6, 14.66, 16.82], [2.8, 11.85, 16.82], [2.8, 8.07, 18.76], [0.0, 10.87, 18.76], [2.8, 10.75, 19.48], [0.0, 8.19, 19.48], [1.4, 13.25, 19.53], [4.2, 13.25, 19.53], [2.8, 12.42, 20.07], [0.0, 14.09, 20.07], [2.8, 10.3, 21.19], [5.6, 8.64, 21.19], [4.2, 9.47, 21.74], [1.4, 9.47, 21.74], [2.8, 11.97, 21.79], [0.0, 14.54, 21.79], [2.8, 14.66, 22.5], [5.6, 11.85, 22.5], [5.6, 8.1, 24.47], [2.8, 10.83, 24.47], [5.6, 10.78, 25.15], [2.8, 8.15, 25.15], [4.2, 13.25, 25.15], [1.4, 13.25, 25.17], [-0.0, 12.45, 25.74], [2.81, 14.05, 25.74], [5.59, 10.34, 26.89], [2.79, 8.58, 26.89], [1.38, 9.45, 27.32], [4.18, 9.47, 27.31], [-0.0, 12.02, 27.45], [2.81, 14.48, 27.45], [0.04, 14.78, 28.25], [2.78, 11.72, 28.24], [1.54, 10.26, 53.1], [3.39, 10.26, 51.53], [1.54, 10.26, 49.97], [0.55, 8.74, 46.93], [2.4, 8.74, 45.36], [0.56, 8.74, 43.79], [2.42, 8.74, 40.64], [1.47, 10.26, 39.08], [2.42, 8.74, 37.51], [1.41, 10.26, 34.42], [3.25, 10.25, 32.85], [1.4, 10.26, 31.27], [1.54, 13.29, 53.1], [3.39, 13.29, 51.53], [1.54, 13.29, 49.97], [0.55, 11.77, 46.93], [2.4, 11.77, 45.36], [0.56, 11.77, 43.79], [2.42, 11.77, 40.64], [1.47, 13.29, 39.08], [2.42, 11.77, 37.51], [1.4, 13.29, 34.42], [3.24, 13.29, 32.85], [1.4, 13.28, 31.26], [4.34, 11.77, 53.1], [0.59, 11.77, 51.53], [4.34, 11.78, 49.97], [3.35, 10.26, 46.93], [5.2, 10.26, 45.36], [3.35, 10.26, 43.79], [5.22, 10.26, 40.64], [4.27, 11.77, 39.08], [5.22, 10.26, 37.51], [4.2, 11.77, 34.42], [0.45, 11.77, 32.85], [4.21, 11.77, 31.28], [1.54, 1.17, 53.1], [3.39, 1.17, 51.53], [1.54, 1.17, 49.97], [0.55, 14.8, 46.93], [2.4, 14.8, 45.36], [0.56, 14.8, 43.79], [2.42, 14.8, 40.64], [1.47, 1.17, 39.08], [2.42, 14.8, 37.51], [1.39, 1.17, 34.41], [3.23, 1.17, 32.84], [1.39, 1.17, 31.26], [4.34, 14.8, 53.1], [0.59, 14.8, 51.53], [4.34, 14.81, 49.97], [3.35, 13.29, 46.93], [5.2, 13.29, 45.36], [3.35, 13.29, 43.79], [5.22, 13.29, 40.64], [4.27, 14.8, 39.08], [5.22, 13.29, 37.51], [4.2, 14.81, 34.41], [0.45, 14.8, 32.84], [4.19, 14.8, 31.28], [1.54, 4.2, 53.1], [3.39, 4.2, 51.53], [1.54, 4.2, 49.97], [0.55, 2.68, 46.93], [2.4, 2.68, 45.36], [0.56, 2.68, 43.79], [2.42, 2.68, 40.64], [1.47, 4.2, 39.08], [2.42, 2.68, 37.51], [1.4, 4.19, 34.41], [3.25, 4.2, 32.84], [1.39, 4.2, 31.28], [4.34, 2.68, 53.1], [0.59, 2.68, 51.53], [4.34, 2.69, 49.97], [3.35, 1.17, 46.93], [5.2, 1.17, 45.36], [3.35, 1.17, 43.79], [5.22, 1.17, 40.64], [4.27, 2.68, 39.08], [5.22, 1.17, 37.51], [4.19, 2.68, 34.41], [0.44, 2.68, 32.84], [4.19, 2.68, 31.26], [1.54, 7.23, 53.1], [3.39, 7.23, 51.53], [1.54, 7.23, 49.97], [0.55, 5.71, 46.93], [2.4, 5.71, 45.36], [0.56, 5.71, 43.79], [2.42, 5.71, 40.64], [1.47, 7.23, 39.08], [2.42, 5.71, 37.51], [1.4, 7.23, 34.42], [3.25, 7.23, 32.85], [1.41, 7.23, 31.28], [4.34, 5.71, 53.1], [0.59, 5.71, 51.53], [4.34, 5.72, 49.97], [3.35, 4.2, 46.93], [5.2, 4.2, 45.36], [3.35, 4.2, 43.79], [5.22, 4.2, 40.64], [4.27, 5.71, 39.08], [5.22, 4.2, 37.51], [4.2, 5.71, 34.42], [0.44, 5.71, 32.85], [4.2, 5.72, 31.26], [4.34, 8.74, 53.1], [0.59, 8.74, 51.53], [4.34, 8.75, 49.97], [3.35, 7.23, 46.93], [5.2, 7.23, 45.36], [3.35, 7.23, 43.79], [5.22, 7.23, 40.64], [4.27, 8.74, 39.08], [5.22, 7.23, 37.51], [4.2, 8.74, 34.42], [0.45, 8.75, 32.85], [4.2, 8.74, 31.27]], "largest_force_eV_per_A": 0.012}, "notes_on_the_results": {"warnings": ["Alone, the slab of BaSiN₂ has states deep in its gap, as a face that isn't fully reconstructed does. Its bare levels, the dipole and the work may therefore be far from a real surface's, and so may the line-up where the crystals hardly bond.", "The joined cell has next to no gap in r²SCAN, so the offsets depend on how the states there are filled."]}, "run_times": ["structure search with the learned potential PET-MAD and D3 (248 atoms): 447 s on 16 vCPUs (AMD EPYC).", "r²SCAN+rVV10 potentials and edges of a bulk crystal in our DFT code, 2 runs (3 to 16 atoms): 5 to 9 s each on 16 vCPUs (AMD EPYC).", "HSE06 band edges of a bulk crystal in our DFT code, 2 runs (3 to 16 atoms): 11 to 17 s each on 16 vCPUs (AMD EPYC, Intel Xeon).", "r²SCAN+rVV10 relaxation of a slab in our DFT code, 3 runs (120 to 248 atoms): 95 to 1,941 s each on 16 vCPUs (AMD EPYC, Intel Xeon).", "r²SCAN+rVV10 single point of a slab in our DFT code, 3 runs (120 to 248 atoms): 42 to 675 s each on 16 vCPUs (AMD EPYC)."]}